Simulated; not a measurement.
{"property": "ideal tensile strength", "host": "CrSi2", "host_structure": "C40", "load": "tension along [0 0 0 1]", "series": ["Ideal strengths of C40 CrSi2", "The ideal strength of C40 crystals in tension along [0 0 0 1]"], "definition": "The crystal is stretched along [0 0 0 1], which is z, with its atoms and the other five stresses relaxed. The x axis is along [2 -1 -1 0]. The ideal strength is the first peak of the true stress against the engineering strain, along a path that keeps the cell's periodicity and the symmetry that the load leaves. It is an upper bound for a crystal with no defects, and real ones usually fail far below it.", "method": "r²SCAN, PBEsol and RPBE each relaxed the crystal and followed its own path, in VASP 6.6.1 (a patched build), in a cell of 9 atoms with 1,152 k-points and Gaussian smearing of 0.1 eV. All values are from plane waves to 600 eV and the PAW datasets Cr_sv_GW and Si. Stresses were corrected for the basis's Pulay stress. An optimiser of ours relaxed whatever the load's symmetry leaves free, until what was left should change the stress by about 1% or 0.02 GPa, though a point, even the peak, can be some 6% high where the crystal is about to give way. The highest point was then nudged, within that symmetry, and relaxed again more tightly. A fall of under 2% or 0.03 GPa isn't counted as a peak. The peak is the highest calculated point, so its strain can be off by half a step, and its stress can be about 2% low. HSE06 is a single point at r²SCAN's peak, on 36 k-points. Its stress is the slope of its energy along that path, with r²SCAN's change to the finer mesh added, so it only estimates its own peak. The runs had no spin, and at the highest stress a start from parallel moments found no lower state. r²SCAN's path was tested near its highest stress, and further back if it was unstable there. The test took the phonons by finite displacements (Phonopy), at the 4 wavevectors of a supercell of 36 atoms with 48 k-points, and long waves in every direction from the elastic constants under that stress. It misses instabilities at other wavevectors, and any that has healed by that strain. Wavevectors are in the conventional cell's reciprocal vectors. A long wave's stiffness isn't given where a phonon at Γ is imaginary. Gaps are those on the k-mesh. There is no spin–orbit coupling, zero-point motion or temperature.", "known_errors": "On the cases calculated so far, the main method missed its check against published measurements, most of them taken from abstracts or at second hand: the limit in tension should be at least the strength of the best whiskers, nanowires and sheets, and was 2.4 times that at the median of 31 axes. But it was over 10% below in 5, mostly fcc metals along [1 1 0], whose measurements are themselves doubtful. Over all, the order was right in 84% of the pairs whose measurements differ by over 30%. In a sample of cases, a finer k-mesh with less smearing moved most peaks by under 1%, but several metals' by up to 7%. Where a curve pauses, the mesh can also decide whether that pause counts as the first peak, and so change the value severalfold. Single points in a second code, our DFT code, on the same structures gave most peak stresses within 2%, and all over 1 GPa within 6%. Where PBEsol's peak was estimated in the same way as HSE06's, as a test, it missed that functional's own by 1% at the median, but by over 10% in a few cases.", "peak_stress_GPa": {"r2SCAN": 36.0, "PBEsol": 37.2, "RPBE": 32.5, "HSE06": 38.5}, "agreement": "The methods span 6 GPa, or 17% of their mean size.", "strain_at_the_peak_percent": {"r2SCAN": 27.5, "PBEsol": 27.5, "RPBE": 27.5}, "how_the_path_ends": {"r2SCAN, PBEsol and RPBE": "The stress passes through a smooth peak."}, "earlier_instability": "In r²SCAN the path becomes unstable at about 15.7% strain and 32.3 GPa, which is 90% of its highest stress, by a soft phonon at Γ. Beyond that the crystal would leave this path. It may fail there, or turn into a less symmetric form that carries more, which wasn't followed.", "peak_stress_over_modulus_under_this_load_r2SCAN": 0.089, "unstrained_crystal": {"space_group": "P6_222 (180)", "conventional_cell_to_which_the_indices_refer": {"r2SCAN": {"a_ang": 4.366, "c_ang": 6.313, "gamma": 120.0}, "PBEsol": {"a_ang": 4.369, "c_ang": 6.318, "gamma": 120.0}, "RPBE": {"a_ang": 4.428, "c_ang": 6.392, "gamma": 120.0}}, "modulus_under_this_load_from_the_elastic_constants_r2SCAN_GPa": 406, "the_same_from_a_parabola_through_the_path's_first_three_points_r2SCAN_GPa": 403, "structure_r2SCAN": {"cell_ang": [[4.366, 0.0, 0.0], [-2.183, 3.781, 0.0], [0.0, 0.0, 6.313]], "atoms_ang": ["Cr 2.183 0.000 3.157", "Cr -1.091 1.890 1.052", "Cr 1.091 1.890 5.261", "Si 0.000 1.256 3.157", "Si 1.095 3.153 1.052", "Si -1.095 3.153 5.261", "Si 2.183 2.525 3.157", "Si 1.088 0.628 1.052", "Si 3.278 0.628 5.261"]}}, "path_r2SCAN": {"columns": ["strain_percent", "stress_GPa", "energy_meV_per_atom", "volume_change_percent", "strain_along_x_percent", "strain_along_y_percent", "the_Cr–Si_bond_that_stretches_most_ang", "gap_eV"], "rows": ["0.0 | -0.01 | 0.0 | 0.0 | 0.0 | 0.0 | 2.454 | 0.57", "1.0 | 3.87 | 1.5 | 0.6 | -0.2 | -0.2 | 2.471 | 0.59", "2.5 | 9.13 | 8.5 | 1.5 | -0.5 | -0.5 | 2.496 | 0.61", "5.0 | 16.4 | 31.5 | 3.0 | -1.0 | -1.0 | 2.539 | 0.66", "7.5 | 22.0 | 65.6 | 4.6 | -1.4 | -1.4 | 2.583 | 0.71", "10.0 | 26.2 | 108.0 | 6.1 | -1.8 | -1.8 | 2.627 | 0.69", "12.5 | 29.4 | 156.5 | 7.8 | -2.1 | -2.1 | 2.671 | 0.63", "15.0 | 31.8 | 209.5 | 9.6 | -2.4 | -2.4 | 2.716 | 0.58", "17.5 | 33.6 | 265.8 | 11.5 | -2.6 | -2.6 | 2.762 | 0.54", "20.0 | 34.9 | 324.4 | 13.4 | -2.8 | -2.8 | 2.808 | 0.5", "22.5 | 35.6 | 384.5 | 15.3 | -3.0 | -3.0 | 2.855 | 0.48", "25.0 | 36.0 | 445.5 | 17.4 | -3.1 | -3.1 | 2.902 | 0.46", "27.5 | 36.0 | 506.6 | 19.4 | -3.2 | -3.2 | 2.949 | 0.39", "30.0 | 35.7 | 567.3 | 21.6 | -3.3 | -3.3 | 2.996 | 0.21", "32.5 | 35.1 | 627.1 | 23.6 | -3.4 | -3.4 | 3.043 | 0.0"]}, "tests_of_stability_r2SCAN": {"columns": ["strain_percent", "lowest_phonon", "stiffness_of_the_softest_long_wave_GPa"], "rows": ["12.5 | 2.74 THz at q = (0, 0.5, 0) | 81.5", "15.0 | 1.30 THz at q = (0, 0.5, 0) | 16.7", "17.5 | 2.26i THz at Γ | –", "20.0 | 3.86i THz at Γ | –"]}, "path_PBEsol_strain_percent_and_stress_GPa": "0.0 0.01; 1.0 3.74; 2.5 8.77; 5.0 15.8; 7.5 21.3; 10.0 25.5; 12.5 28.8; 15.0 31.4; 17.5 33.4; 20.0 35.0; 22.5 36.1; 25.0 36.8; 27.5 37.2; 30.0 37.1; 32.5 36.7; 35.0 35.9", "path_RPBE_strain_percent_and_stress_GPa": "0.0 0.01; 1.0 3.36; 2.5 7.88; 5.0 14.1; 7.5 19.0; 10.0 22.7; 12.5 25.5; 15.0 27.7; 17.5 29.5; 20.0 30.8; 22.5 31.7; 25.0 32.3; 27.5 32.5; 30.0 32.4; 32.5 31.9; 35.0 31.2", "at_the_highest_stress_r2SCAN": {"space_group": "P6_222 (180)", "stresses_xx_yy_zz_yz_xz_xy_GPa_tension_positive": [0.03, 0.03, 36.0, 0.0, 0.0, 0.0], "bonds_in_the_cell_with_their_lengths_unstrained_and_here_ang": ["12 Cr–Si: 2.45 to 2.95", "6 Si–Si: 2.45 to 2.94", "6 Cr–Si: 2.52 to 2.45", "6 Si–Si: 2.52 to 2.45", "12 Cr–Si: 2.52 to 2.44", "3 Si–Si: 2.51 to 2.43"], "structure": {"cell_ang": [[4.225, 0.0, 0.0], [-2.113, 3.659, 0.0], [0.0, 0.0, 8.049]], "atoms_ang": ["Cr 2.113 0.000 4.025", "Cr -1.056 1.830 1.342", "Cr 1.056 1.830 6.708", "Si 0.000 1.214 4.025", "Si 1.062 3.052 1.342", "Si -1.062 3.052 6.708", "Si 2.113 2.446 4.025", "Si 1.051 0.607 1.342", "Si 3.174 0.607 6.708"]}}, "gaps_there_on_HSE06's_mesh_eV": {"HSE06": 0.75, "r2SCAN": 0.44}, "run_times": ["r²SCAN relaxation of the crystal, in VASP (9 atoms): 373 s on 32 vCPUs (AMD EPYC).", "r²SCAN relaxations along the path, in VASP (9 atoms): 832 s on 32 vCPUs (AMD EPYC).", "r²SCAN single point at the peak, and a trial of moments, in VASP (9 atoms): 215 s on 32 vCPUs (AMD EPYC).", "HSE06 single point at the peak, in VASP (9 atoms): 1,017 s on 32 vCPUs (AMD EPYC).", "r²SCAN single point at the peak, in VASP (9 atoms): 23 s on 32 vCPUs (AMD EPYC).", "r²SCAN phonons and stiffness of the unstrained crystal, in VASP (36 atoms): 6,210 s on 32 vCPUs (AMD EPYC).", "r²SCAN phonons and stiffness of the strained crystal, in VASP, 4 runs (36 atoms): 3,819 to 4,144 s each on 32 vCPUs (Intel Xeon).", "PBEsol relaxation of the crystal, in VASP (9 atoms): 60 s on 32 vCPUs (AMD EPYC).", "PBEsol relaxations along the path, in VASP (9 atoms): 442 s on 32 vCPUs (AMD EPYC).", "RPBE relaxation of the crystal, in VASP (9 atoms): 73 s on 32 vCPUs (AMD EPYC).", "RPBE relaxations along the path, in VASP (9 atoms): 835 s on 32 vCPUs (Intel Xeon)."]}